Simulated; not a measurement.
{"material": "amorphous Si₄₃Al₂₃Sc₂₃Y₁₁ oxynitride with 26% N", "family": "silicate, aluminate and oxynitride glasses", "design": {"Al": 23, "Mg": 0, "Sr": 0, "La": 0, "Y": 11, "Sc": 23, "Ta": 0, "Ti": 0, "nitrogen": 26}, "nominal_atomic_percent": {"Si": 17.08, "Al": 9.13, "Sc": 9.13, "Y": 4.37, "O": 44.61, "N": 15.67}, "method": "One small cell of this glass, which a learned potential quenched from the melt. r²SCAN in the DFT code relaxed the atoms without spin, in a cell whose volume the potential had set, and HSE06 was run on the result. A gap lies between a cell's highest filled and lowest empty levels at Γ, so tail and defect states count. The formation energy is from the elements' crystals and O₂ and N₂ molecules, with no correction. The quench is many orders of magnitude faster than any real melt's, and the glass has no hydrogen or pores, so a deposited film may be denser or lighter. This composition may crystallise, unmix or lose nitrogen when it is really melted.", "check_against_measurements": "None of these values has been checked against measurements.", "atoms_in_the_cell": {"Al": 8, "N": 13, "O": 37, "Sc": 8, "Si": 14, "Y": 3}, "shows_crystalline_order": false, "formation_energy_ev_per_atom": -2.688, "r2scan_gap_ev": 3.496, "hse06_gap_ev": 4.652, "relaxation": {"converged": true, "steps": 6, "energy_change_ev": -0.128, "largest_force_left_ev_per_angstrom": 0.037}, "structure_from_the_learned_potential": {"cubic_cell_side_angstrom": 10.076, "positions_angstrom": {"Al": [[2.488, 4.586, 3.052], [6.41, 6.186, 6.814], [6.362, 9.078, 5.465], [3.665, 8.265, 10.067], [3.923, 0.08, 4.748], [9.299, 1.007, 8.404], [8.636, 7.136, 4.677], [0.369, 8.208, 7.631]], "N": [[2.452, 5.112, 4.95], [2.446, 8.959, 1.198], [6.321, 4.875, 1.424], [6.422, 3.691, 3.94], [2.346, 3.539, 7.47], [7.999, 6.242, 3.185], [3.029, 6.682, 9.352], [7.646, 4.797, 6.639], [3.174, 5.646, 1.741], [9.838, 4.173, 7.587], [9.932, 5.94, 5.365], [1.223, 4.435, 10.048], [9.043, 7.024, 7.854]], "O": [[8.429, 0.749, 9.902], [9.584, 8.644, 4.789], [9.599, 8.931, 1.435], [8.144, 2.062, 7.47], [4.934, 8.689, 4.46], [4.393, 1.643, 8.404], [2.237, 1.685, 1.306], [0.468, 2.094, 9.034], [7.244, 8.627, 9.63], [8.735, 3.712, 1.243], [4.561, 0.53, 1.55], [10.017, 1.472, 5.193], [4.738, 5.993, 6.414], [0.858, 6.834, 0.979], [4.964, 7.699, 1.106], [7.361, 3.846, 9.166], [0.797, 4.091, 2.894], [7.141, 7.48, 5.729], [4.42, 9.336, 8.935], [0.784, 8.826, 9.198], [2.77, 0.221, 3.489], [7.705, 0.172, 5.198], [2.035, 7.486, 4.006], [8.338, 6.502, 0.358], [4.889, 3.195, 6.449], [3.656, 3.343, 3.404], [9.529, 1.349, 2.212], [7.242, 9.912, 1.898], [9.684, 9.832, 7.117], [4.422, 4.332, 8.816], [3.313, 0.108, 6.426], [5.845, 10.026, 6.886], [6.408, 2.252, 0.923], [1.675, 7.248, 6.731], [5.293, 6.08, 3.604], [5.228, 1.212, 4.395], [6.4, 6.509, 8.549]], "Sc": [[5.208, 2.298, 2.712], [4.561, 4.545, 4.905], [3.105, 5.757, 7.507], [9.45, 5.499, 1.767], [0.571, 2.691, 1.292], [4.854, 5.658, 0.196], [6.121, 0.337, 0.167], [3.791, 7.433, 3.029]], "Si": [[2.095, 5.81, 0.443], [9.192, 5.632, 6.874], [7.812, 7.212, 9.059], [9.326, 0.035, 5.443], [2.942, 0.385, 1.893], [1.505, 6.542, 5.182], [0.906, 8.472, 0.688], [6.599, 5.153, 3.109], [3.989, 3.123, 7.822], [7.215, 3.641, 0.692], [4.402, 0.192, 7.601], [1.058, 3.575, 8.599], [8.738, 0.271, 1.382], [8.171, 3.665, 7.811]], "Y": [[0.827, 3.461, 5.342], [6.726, 2.2, 5.591], [7.07, 7.749, 1.716]]}}, "structure_relaxed_by_dft": {"cubic_cell_side_angstrom": 10.076, "positions_angstrom": {"Al": [[2.482, 4.614, 3.087], [6.405, 6.18, 6.834], [6.347, 9.05, 5.477], [3.676, 8.252, 10.052], [3.928, 0.09, 4.731], [9.298, 1.011, 8.398], [8.633, 7.114, 4.68], [0.362, 8.212, 7.653]], "N": [[2.445, 5.149, 4.979], [2.473, 8.921, 1.221], [6.291, 4.873, 1.428], [6.4, 3.703, 3.956], [2.355, 3.507, 7.432], [8.005, 6.233, 3.172], [3.037, 6.675, 9.339], [7.647, 4.809, 6.665], [3.159, 5.65, 1.748], [9.853, 4.175, 7.593], [9.933, 5.933, 5.368], [1.269, 4.417, 10.022], [9.031, 7.031, 7.859]], "O": [[8.445, 0.74, 9.904], [9.58, 8.627, 4.797], [9.619, 8.937, 1.444], [8.136, 2.07, 7.469], [4.928, 8.704, 4.452], [4.405, 1.64, 8.41], [2.222, 1.661, 1.28], [0.467, 2.092, 9.025], [7.234, 8.622, 9.646], [8.739, 3.727, 1.26], [4.566, 0.545, 1.517], [9.98, 1.465, 5.214], [4.734, 5.992, 6.435], [0.851, 6.819, 0.966], [4.962, 7.662, 1.095], [7.378, 3.853, 9.18], [0.802, 4.109, 2.881], [7.136, 7.457, 5.724], [4.428, 9.327, 8.925], [0.791, 8.831, 9.213], [2.786, 0.269, 3.473], [7.69, 0.14, 5.163], [1.987, 7.51, 3.974], [8.328, 6.503, 0.374], [4.9, 3.176, 6.434], [3.633, 3.358, 3.447], [9.545, 1.35, 2.21], [7.27, 9.921, 1.908], [9.654, 9.815, 7.119], [4.405, 4.326, 8.784], [3.328, 0.133, 6.413], [5.853, 10.027, 6.886], [6.414, 2.264, 0.94], [1.657, 7.271, 6.73], [5.289, 6.092, 3.6], [5.241, 1.224, 4.37], [6.405, 6.498, 8.571]], "Sc": [[5.18, 2.341, 2.728], [4.565, 4.549, 4.914], [3.103, 5.76, 7.494], [9.449, 5.496, 1.761], [0.592, 2.699, 1.305], [4.86, 5.637, 0.175], [6.126, 0.371, 0.2], [3.752, 7.413, 2.992]], "Si": [[2.104, 5.804, 0.426], [9.198, 5.633, 6.885], [7.806, 7.212, 9.071], [9.305, 0.017, 5.443], [2.948, 0.373, 1.871], [1.495, 6.576, 5.18], [0.917, 8.456, 0.704], [6.588, 5.16, 3.107], [3.998, 3.104, 7.795], [7.223, 3.652, 0.703], [4.41, 0.193, 7.6], [1.082, 3.558, 8.586], [8.765, 0.276, 1.382], [8.186, 3.668, 7.821]], "Y": [[0.844, 3.464, 5.38], [6.733, 2.187, 5.567], [7.055, 7.762, 1.711]]}}, "run_times": ["a learned potential's quench at 7 K/ps in LAMMPS, 4 melts to a run, 4 runs (398 to 403 atoms): 3,442 to 3,488 s each on 4 vCPUs (Intel Xeon).", "a learned potential's quench of 6 small cells in LAMMPS (78 atoms): 319 s on 4 vCPUs (AMD EPYC).", "r²SCAN relaxation, 6 runs (78 to 83 atoms): 35 to 73 s each on 16 vCPUs (AMD EPYC).", "r²SCAN single point, 6 runs (78 to 83 atoms): 5 to 12 s each on 16 vCPUs (AMD EPYC, Intel Xeon).", "HSE06 single point, 6 runs (78 to 83 atoms): 18 to 28 s each on 16 vCPUs (AMD EPYC, Intel Xeon)."]}